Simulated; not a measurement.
{"subject": "a clean grain boundary", "material": "WC (WC type)", "boundary": "(41-51) twin boundary", "method": "Plane-wave PAW DFT in our DFT code, at 0 K, without vibrations or spin–orbit coupling. The cell is a periodic bicrystal of 92 atoms, with two equivalent boundaries about 13 Å apart. r²SCAN relaxed its atoms (to 0.01 eV/Å, from a shaken start in place of the program's test for saddles) and its third vector, with the other two held at r²SCAN's bulk lattice. The boundary's energy is the bicrystal's excess over the perfect crystal, on the same k-points in the plane. The work of separation is the energy to part one boundary into two faces in the same repeat, so it has no plastic work and no larger reconstruction. The faces are as the cut leaves them, and may keep part of the boundary. r²SCAN relaxed the faces on a coarser mesh, and their energy is on the bicrystal's. The values in PBEsol and RPBE are single points on r²SCAN's structures, scaled evenly to each method's own bulk volume. The bicrystal's mesh has 88 k-points, a Gaussian smearing of 0.15 eV is extrapolated to none, and the smooth cutoff's middle is 450 eV in r²SCAN, 450 eV in PBEsol and 450 eV in RPBE. The search for lower electronic states was on for these energies.", "search": "Potentials only proposed the structures. 1,450 trials, many with annealing, varied the grains' slide and the boundary's number of atoms, in repeats of up to 2 coincidence cells, at the crystal's own composition. Most ran on the learned potential NEP89, and the learned potential PET-MAD ranked the best. The first two searches, which were independent, ended on the same energy. r²SCAN relaxed 4 candidates, and this is the lowest that ended soundly, or the simplest within 0.003 J/m² plus 0.7% of it. The cut is the weakest that the potential found among 77 flat and wavy ones, with the two weakest compared in r²SCAN.", "lab_check": "Our energies of conducting compounds' boundaries have no lab check, as we found no usable measurement.", "our_tests": "These are of samples from all our crystals. Of 62 boundaries searched again, about three times as long and from other seeds, 4 fell by 3 to 5% in energy and no other by over 1%. In 30, grains 1.7 times as thick changed the energy by 1.3% on average (at most 6.5%), and the excess volume by 0.03 Å (10% of its mean). Relaxing 13 again, with no symmetry and the program's own tolerances and test for saddles, left 12 within 0.5%, while one grain of the other transformed. On six, VASP's r²SCAN was within 3% of our DFT code's in the work of separation, and in the energy within 4%, or 0.003 J/m² for a twin of 0.02.", "doubts": ["Its work of separation is an upper bound, as a larger repeat or a further search may find a weaker cut."], "geometry": {"relation": "The upper grain is the lower one turned by 180° about the boundary's normal.", "disorientation_deg": 31, "lower_grain's_directions": {"x": "[-12-1-3]"}, "r²SCAN_lattice_constants_A": [2.913, 2.913, 2.836], "in_series": ["twins by 180° about the boundary's normal"]}, "boundary_energy_J_m2": {"r²SCAN": 3.892, "PBEsol": 3.956, "RPBE": 3.58}, "work_of_separation_J_m2": {"r²SCAN": 4.39, "PBEsol": 4.65, "RPBE": 3.66}, "agreement": "The methods agree on the sign of the boundary's energy, and span 10% of r²SCAN's value. The methods agree on the sign of the work of separation, and span 23% of r²SCAN's value.", "r²SCAN_plain_faces": {"about": "r²SCAN relaxed the perfect crystal's slab, 14 Å thick or more and in its smallest repeat, at the flat cut on this plane that the potential found weakest. Where the grains' planes differ, it's the mean of their two slabs. The work to those faces is the work of that cleaving less the boundary's energy.", "work_of_cleaving_the_perfect_crystal_J_m2": 8.34, "work_of_separation_to_those_faces_J_m2": 4.45}, "r²SCAN_form": {"about": "A bond joins unlike atoms within 2.75 Å, so any between like atoms go uncounted. An atom is disturbed if its nearest shells, of twelve or more atoms, lie, as a root mean square, over a tenth of the shortest bond from their places in either grain. A hole's radius is the distance from its middle to the nearest nucleus. Counts are for one boundary.", "excess_volume_A3_per_A2": 0.31, "repeat_in_coincidence_cells": 1, "repeat's_area_A2": 38.6, "the_boundary's_plane_is": "no mirror or glide plane", "disturbed_atoms_per_nm2": 51.9, "net_bonds_missing_per_nm2": 18.2, "bonds_cut_in_separation_per_nm2": 20.7, "shortest_distances_A": {"bicrystal": {"C–C": 1.46, "C–W": 2.07, "W–W": 2.62}, "bulk": {"C–C": 2.84, "C–W": 2.2, "W–W": 2.84}}, "roomiest_hole's_radius_A": {"bicrystal": 2.18, "bulk": 1.82}}, "r²SCAN_sites": {"about": "The 12 most disturbed of the boundary's unlike sites, and then the bulk's.", "columns": ["element", "height_over_the_boundary_A", "in_each_repeat", "bonds", "shortest_bond_A", "mean_bond_A", "voronoi_volume_A3", "bader_charge_e"], "rows": [["C", 0.43, 1, 3, 2.07, 2.29, 11.9, -0.8], ["W", -0.7, 1, 4, 2.11, 2.21, 11.9, 0.74], ["W", 0.17, 1, 6, 2.18, 2.28, 11.3, 1.38], ["C", -0.46, 1, 5, 2.07, 2.12, 11.4, -1.49], ["W", 0.91, 1, 4, 2.07, 2.14, 12.1, 1.12], ["C", -1.48, 1, 5, 2.13, 2.16, 11.1, -1.41], ["W", 1.49, 1, 5, 2.07, 2.15, 10.8, 1.34], ["C", 1.08, 1, 5, 2.07, 2.18, 11.3, -1.37], ["C", -0.82, 1, 4, 2.17, 2.21, 9.8, -1.01], ["C", -1.92, 1, 6, 2.13, 2.24, 11.4, -1.45], ["W", 1.91, 1, 5, 2.07, 2.17, 11.7, 1.34], ["C", 1.6, 1, 7, 2.14, 2.24, 10.0, -1.52], ["W", "bulk", null, 6, 2.2, 2.2, 10.4, 1.49], ["C", "bulk", null, 6, 2.2, 2.2, 10.4, -1.49]]}, "r²SCAN_other_forms": [{"repeat_in_coincidence_cells": 2, "boundary_energy_J_m2": 3.946, "excess_volume_A3_per_A2": 0.34}, {"repeat_in_coincidence_cells": 1, "boundary_energy_J_m2": 3.949, "excess_volume_A3_per_A2": 0.21}], "r²SCAN_structure": {"about": "The relaxed bicrystal, in Cartesian Å. One boundary lies at z = 12.74, and the other at about 0.", "cell": [[4.065, 0.0, 0.0], [1.261, 9.485, 0.0], [0.0, 0.0, 25.483]], "atoms": ["W 1.14 5.66 0.17", "C 1.72 3.51 0.43", "W 3.26 7.65 0.91", "C 3.20 5.59 1.08", "W 0.05 0.18 1.49", "C 1.23 7.49 1.60", "W 2.14 2.11 1.91", "C 3.33 9.41 2.22", "W 4.20 4.08 2.37", "C 4.17 1.95 2.71", "W 2.21 6.02 2.95", "C 2.17 3.85 3.22", "W 4.30 7.99 3.54", "C 4.24 5.78 3.76", "W 1.07 0.47 4.10", "C 2.27 7.76 4.33", "W 3.15 2.43 4.60", "C 3.10 0.24 4.89", "W 1.17 4.38 5.12", "C 1.12 2.20 5.42", "W 3.26 6.33 5.67", "C 3.20 4.15 5.94", "W 1.28 8.29 6.23", "C 1.22 6.11 6.48", "W 2.11 0.77 6.77", "C 3.31 8.07 7.03", "W 4.20 2.73 7.30", "C 0.07 0.55 7.58", "W 2.21 4.69 7.83", "C 2.16 2.51 8.11", "W 4.30 6.64 8.38", "C 4.25 4.46 8.64", "W 2.32 8.59 8.92", "C 2.26 6.43 9.19", "W 3.15 1.07 9.45", "C 4.34 8.36 9.74", "W 1.18 3.06 10.02", "C 1.13 0.84 10.25", "W 3.25 4.98 10.50", "C 3.26 2.87 10.83", "W 1.29 6.90 11.08", "C 1.16 4.78 11.26", "W 3.39 8.88 11.63", "C 3.37 6.68 11.92", "W 4.15 1.28 12.04", "C 1.36 8.64 12.28", "W 4.19 3.82 12.91", "C 3.60 5.97 13.17", "W 2.07 1.83 13.66", "C 2.12 3.90 13.82", "W 5.27 9.30 14.23", "C 4.09 2.00 14.34", "W 3.19 7.37 14.65", "C 2.00 0.08 14.96", "W 1.12 5.40 15.11", "C 1.16 7.53 15.45", "W 3.12 3.47 15.69", "C 3.15 5.63 15.96", "W 1.02 1.50 16.28", "C 1.08 3.71 16.50", "W 4.25 9.02 16.84", "C 3.06 1.73 17.07", "W 2.17 7.06 17.34", "C 2.22 9.24 17.63", "W 4.16 5.11 17.86", "C 4.21 7.28 18.16", "W 2.07 3.15 18.41", "C 2.12 5.33 18.68", "W 4.04 1.19 18.97", "C 4.10 3.38 19.22", "W 3.22 8.71 19.51", "C 2.01 1.42 19.77", "W 1.13 6.75 20.04", "C 5.25 8.94 20.32", "W 3.11 4.80 20.57", "C 3.16 6.97 20.86", "W 1.02 2.84 21.12", "C 1.08 5.02 21.38", "W 3.01 0.90 21.66", "C 3.07 3.06 21.93", "W 2.18 8.41 22.20", "C 0.98 1.12 22.48", "W 4.15 6.43 22.76", "C 4.19 8.65 23.00", "W 2.08 4.51 23.24", "C 2.07 6.61 23.57", "W 4.04 2.58 23.82", "C 4.16 4.70 24.00", "W 1.94 0.61 24.37", "C 1.96 2.80 24.66", "W 1.18 8.21 24.78", "C 3.96 0.84 25.02"]}, "notes_on_the_results": {"doubts": ["In r²SCAN, PBEsol and RPBE the cleaved cell is spin-polarised."]}, "run_times": ["search for the boundary's low forms, on the learned potential NEP89 (in LAMMPS) and the learned potential PET-MAD, 2 runs: 944 to 984 s each on 16 vCPUs (AMD EPYC).", "r²SCAN relaxation of the bulk, in our DFT code (2 atoms): 23 s on 16 vCPUs (AMD EPYC).", "r²SCAN relaxation of one form of the boundary, with single points of it and of the perfect crystal, in our DFT code, 3 runs (88 to 92 atoms): 530 to 672 s each on 16 vCPUs (AMD EPYC 9755, Intel Xeon).", "r²SCAN relaxation of one form of the boundary, with single points of it and of the perfect crystal, in our DFT code (188 atoms): 1,092 s on 32 vCPUs (AMD EPYC 9755).", "r²SCAN single points of the bicrystal and the perfect crystal, in our DFT code (92 atoms): 732 s on 16 vCPUs (AMD EPYC).", "search for the weakest cut, on the learned potential PET-MAD (92 atoms): 139 s on 16 vCPUs (Intel Xeon).", "r²SCAN relaxation and single point of the cleaved cell, in our DFT code, 3 runs (52 to 92 atoms): 85 to 167 s each on one H100.", "PBEsol relaxation of the bulk, in our DFT code (2 atoms): 26 s on 16 vCPUs (AMD EPYC).", "PBEsol single points of the bicrystal and the perfect crystal, in our DFT code (92 atoms): 23 s on one H100.", "PBEsol single point of the cleaved cell, in our DFT code (92 atoms): 35 s on one H100.", "RPBE relaxation of the bulk, in our DFT code (2 atoms): 22 s on 16 vCPUs (AMD EPYC).", "RPBE single points of the bicrystal and the perfect crystal, in our DFT code (92 atoms): 30 s on one H100.", "RPBE single point of the cleaved cell, in our DFT code (92 atoms): 47 s on one H100.", "r²SCAN single points of the bicrystal and the perfect crystal, in our DFT code, 2 runs (88 to 188 atoms): 40 to 81 s each on one H100.", "search for the perfect crystal's weakest flat cut, on the learned potential PET-MAD (52 atoms): 65 s on 8 vCPUs (AMD EPYC)."]}